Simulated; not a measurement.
{"formula": "Ba3La2Ge4", "space_group": "P2_1/c", "property": "orbital make-up of the electronic states", "method": {"name": "r²SCAN, with Löwdin's projections of the states", "program": "our DFT code", "known_error": "In our tests on 61 crystals, our DFT code and VASP agreed within 0.05 eV on a centre and 1 point on a share nine times in ten, but another choice of orbitals often changes a share by 10 to 60% of itself, and typically moves a centre by 0.1 eV, or by 0.3 for an early metal's d and 0.7 for a metal's p."}, "notes": ["Our DFT code projects the states on free atoms' orbitals, made orthogonal by Löwdin's method, and our own script averages over energy, so counts and shares are approximate.", "A shell's centre is the mean energy of the middle 80% of its filled states, over all its element's atoms, and its marks are the means around their 10% and 90% points. Its count includes its share of the bonds, so a formally empty shell has one too.", "Energies are from the valence-band top, and states are counted down to −12 eV, or −17 for Ba 5p, La 5d, Ge 4s and Ge 4p. A shell may have gaps between its marks, so its centre is a mean and needn't be a level. Weight in a distant band can pull a mark far out, and the centre too.", "The shares of the highest filled and the lowest empty state are means over any states that are degenerate with them. Those within 0.3 eV can differ, since a flatter band nearby can outweigh that state.", "The rest of the states lies in shells that aren't named, such as most elements' outer s, or in no orbital, as between the atoms. Most metals' empty p shells aren't projected on, so their neighbours' counts and shares take in part of that weight.", "The empty d shell of Ba is projected on for the shares, and not for the counts.", "The d shells of Ba and La are wide enough to take in part of the neighbours' states, so their weight in the filled states can be too high.", "The f shell of La is empty in the free atom, so its count is mixed in from other states, and its weight in the filled states depends much on the projection.", "r²SCAN puts the empty f levels of La too low, so their share of the lowest empty states can be too high.", "These states are calculated without spin–orbit coupling, which would split Ba 5p."], "caution": "The crystal's structure or ground state is in some doubt; see the notes after the results.", "values": {"filled_shells": {"Ba 5p": {"electrons_per_atom": 5.9, "centre_eV": -13.98, "lower_mark_eV": -14.3, "upper_mark_eV": -13.6}, "La 5d": {"electrons_per_atom": 2.1, "centre_eV": -2.02, "lower_mark_eV": -7.3, "upper_mark_eV": -0.7}, "La 4f": {"electrons_per_atom": 0.2, "centre_eV": -1.2, "lower_mark_eV": -4.1, "upper_mark_eV": -0.4}, "Ge 4s": {"electrons_per_atom": 1.5, "centre_eV": -7.82, "lower_mark_eV": -9.1, "upper_mark_eV": -6.3}, "Ge 4p": {"electrons_per_atom": 3.5, "centre_eV": -1.66, "lower_mark_eV": -4.0, "upper_mark_eV": -0.6}}, "shares_within_0.3_eV_of_the_valence_band_top_percent": {"Ge 4p": 55, "Ba 5d": 20, "La 5d": 13, "La 4f": 4, "Ge 4s": 1, "the rest": 7}, "shares_within_0.3_eV_of_the_conduction_band_bottom_percent": {"La 5d": 39, "Ba 5d": 35, "Ge 4p": 14, "La 4f": 3, "Ge 4s": 2, "the rest": 6}, "shares_of_the_highest_filled_state_percent": {"Ge 4p": 57, "La 5d": 17, "Ba 5d": 14, "La 4f": 5, "the rest": 7}, "shares_of_the_lowest_empty_state_percent": {"La 5d": 51, "Ba 5d": 30, "Ge 4p": 13, "La 4f": 1, "Ge 4s": 1, "the rest": 4}}, "structure": {"cell": {"a": 8.56, "b": 8.607, "c": 8.259, "beta": 106.06}, "sites": [["Ba", "2a", 0, 0, 0], ["Ba", "4e", 0.3049, 0.1812, 0.424], ["La", "4e", 0.2609, 0.6794, 0.2484], ["Ge", "4e", 0.0102, 0.606, 0.8938], ["Ge", "4e", 0.4286, 0.5385, 0.6177]], "relaxed_in": "r²SCAN", "starting_structure": "a guess, made by putting other elements into another crystal's structure, and relaxing or resizing it with learned potentials"}, "ground_state": {"method": "r²SCAN", "program": "our DFT code", "energy_above_hull_meV_per_atom": 0, "magnetic_order": "none"}, "notes_on_the_results": {"notes": ["The highest energy at which Ba 5p holds most of the states is −13.70 eV, and the next band begins 4.25 eV above that.", "The remaining notes are on the crystal's structure and ground state.", "In r²SCAN, a gap as narrow as this crystal's is often half the real one, or less."]}, "run_times": {"this_property": ["Our DFT code, r²SCAN single point with density of states, 2 runs (18 atoms, 4×4×4 k-mesh, 7×7×7 k-mesh for the density of states): 66 to 98 s each on 16 vCPUs (AMD EPYC).", "Of these, the runs added for the analysis of the shells (methods run: r²SCAN) used 26 vCPU-minutes.", "Of these, the runs added for the analysis of the band edges (methods run: r²SCAN) used 18 vCPU-minutes.", "A calculation may also rest on runs that weren't added for it."]}}